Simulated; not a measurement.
{"formula": "KAlP2S6", "space_group": "Fdd2", "property": "effective masses", "method": {"name": "r²SCAN+rVV10 without spin–orbit coupling or phonons, as the bare bands' conductivity masses, averaged over each edge's carriers at 300 K", "program": "The DFT code and BoltzTraP2 26.3.1", "known_error": "In our tests against HSE06 with spin–orbit coupling, r²SCAN's mean masses were 8% off for the electrons of 12 semiconductors and 13% off for the holes of nine, which were mostly too light."}, "notes": ["A carrier's mass is the harmonic mean over directions.", "The distance to the next band is the least at one k-point, among the states within 0.1 eV of the edge.", "Coordinates of k are in the reciprocal axes of the conventional cell.", "The remaining notes are on the crystal's structure and ground state.", "The gap in r²SCAN+rVV10 is typically 20 to 30% too narrow, by our tests."], "structure": {"cell": {"a": 9.008, "b": 10.78, "c": 21.023}, "sites": [["K", "8a", 0, 0, 0], ["Al", "8a", 0, 0, 0.3513], ["P", "16b", 0.1032, 0.439, 0.6903], ["S", "16b", 0.0111, 0.2297, 0.3666], ["S", "16b", 0.0478, 0.2581, 0.6784], ["S", "16b", 0.0528, 0.2247, 0.5267]], "relaxed_in": "r²SCAN+rVV10", "starting_structure": "a guess, made by putting other elements into another crystal's structure, and relaxing or resizing it with learned potentials"}, "values": {"electron_mass_mₑ": 0.73, "electron_masses_by_direction_mₑ": {"along c": 0.41, "along a": 1.1, "along b": 1.4}, "electron_density_of_states_mass_mₑ": 0.82, "effective_density_of_conduction_states_at_300_K_per_cm3": 1.8e+19, "conduction_bottom_at": "Γ", "distance_to_the_next_conduction_band_eV": 0.66, "hole_mass_mₑ": 2.9, "hole_masses_by_direction_mₑ": {"along c": 1.9, "along b": 3.1, "along a": 5.7}, "hole_density_of_states_mass_mₑ": 6.9, "effective_density_of_valence_states_at_300_K_per_cm3": 4.6e+20, "valence_top_at": "near k = (0.4, 0.39, 0)", "distance_to_the_next_valence_band_eV": 0.01}, "ground_state": {"method": "r²SCAN+rVV10", "program": "dft", "energy_above_hull_meV_per_atom": 7, "magnetic_order": "none"}, "notes_on_the_results": {"notes": ["The remaining notes are on the crystal's structure and ground state.", "Another structure of this formula, one from our own calculations in space group Fdd2 too but with its atoms arranged differently, lies 5 meV per atom below the crystal."]}, "run_times": {"this_property": ["r²SCAN+rVV10 single point with band energies, 5 runs (20 atoms, 32 k-points): from 14 s (bands at 27 k-points) to 89 s (bands at 152 k-points) on 16 vCPUs (Intel Xeon), summing to 5.0 min.", "r²SCAN+rVV10 single point with band energies (20 atoms, 32 k-points, bands at 1 k-point): 28 s on 4 vCPUs (Intel Xeon).", "BoltzTraP2, band interpolation and Boltzmann transport (20 atoms, 7 bands, 406 irreducible k-points): 5 s on 4 vCPUs (Intel Xeon).", "Together these used 83 vCPU-minutes."]}}